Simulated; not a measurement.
{"series": "Reactions of RhCl(PF3)2 in the gas: oxidative addition", "what_changes": "the other molecule", "about": "These values are gathered from the members' own records, and the series may have further members that aren't given here. A pair of members is compared in the methods that have both. The methods disagree on it if two put it in opposite orders, each by more than any stated margin, and it's otherwise too close to tell if one is within that margin. Signs are counted likewise. A percentage is null where the mean size is within the margin. Agreement between methods doesn't show that they're right.", "quantities": [{"quantity": "the reaction's enthalpy at 298 K, in kJ/mol", "methods_and_checks": ["Single points in def2-TZVPD in PySCF, on ωB97X-D3(BJ) structures (or in a few cases ωB97X-V's) that the learned potential OrbMol-v2 proposed, with harmonic thermal terms. Each is one reaction of free molecules in the gas, which was listed by rule, and the pair may react faster in another way. Against measurements on small molecules, ωB97M-V missed three of our five marks. Its reaction enthalpies are off by 7 kJ/mol on average (8%) in 27 cases with no transition metal, which passed, and by 20 (24%) in 14 with one, which missed. Its 16 rates of abstraction are off threefold on average, which passed. Its 12 other rates are off twentyfold, and their changes between like cases by 106%, which missed. The worst are its only two of transition metals: Ti(NMe2)4 with NH3 is ten million times too slow, for no known reason, and Fe(CO)4 with H2, which changes spin, 20,000 times too fast. Its 20 activation energies are off by 7 kJ/mol (42%), which missed. In that order CCSD(T), which lacks that Ti case, is off by 6%, 16%, elevenfold, eightfold and 21%. Four more cases have no calculated rate. Nearly all the rates are of silanes and germanes, and none is of Mo, W, Ru, Rh or Ir, nor of an exchange between centres, a silylation, an addition to an oxo or a transfer of O."], "members": [{"member": "RhCl(PF3)2 + CH3CH2I → Rh(C2H5)ClI(PF3)2", "note": "Its own record has doubts.", "ωB97M-V": -85.2, "PW6B95-D3(BJ)": -92.5, "PBE0-D3(BJ)": -95.6, "r²SCAN-D4": -113.6}, {"member": "RhCl(PF3)2 + CH3OH → RhH(CH3O)Cl(PF3)2", "note": "Its own record has doubts.", "ωB97M-V": 21.2, "PW6B95-D3(BJ)": 26.4, "PBE0-D3(BJ)": 19.9, "r²SCAN-D4": -11.2}, {"member": "RhCl(PF3)2 + CH4 → RhH(CH3)Cl(PF3)2", "note": "Its own record has doubts.", "ωB97M-V": 41.2, "PW6B95-D3(BJ)": 52.4, "PBE0-D3(BJ)": 40.0, "r²SCAN-D4": 28.4}, {"member": "RhCl(PF3)2 + H2 → RhH2Cl(PF3)2", "note": "Its own record has doubts.", "ωB97M-V": -41.5, "PW6B95-D3(BJ)": -24.8, "PBE0-D3(BJ)": -38.5, "r²SCAN-D4": -39.7}, {"member": "RhCl(PF3)2 + H2O → RhH(OH)Cl(PF3)2", "note": "Its own record has doubts.", "ωB97M-V": 23.1, "PW6B95-D3(BJ)": 30.3, "PBE0-D3(BJ)": 22.1, "r²SCAN-D4": -8.3}, {"member": "RhCl(PF3)2 + HCl → RhHCl2(PF3)2", "note": "Its own record has doubts.", "ωB97M-V": -55.8, "PW6B95-D3(BJ)": -52.0, "PBE0-D3(BJ)": -60.6, "r²SCAN-D4": -79.5}, {"member": "RhCl(PF3)2 + HI → RhHClI(PF3)2", "note": "Its own record has doubts.", "ωB97M-V": -90.2, "PW6B95-D3(BJ)": -91.7, "PBE0-D3(BJ)": -100.5, "r²SCAN-D4": -112.6}, {"member": "RhCl(PF3)2 + N2H4 → Rh(NH2)2Cl(PF3)2", "note": "Its own record has doubts.", "ωB97M-V": -43.5, "PW6B95-D3(BJ)": -41.6, "PBE0-D3(BJ)": -44.6, "r²SCAN-D4": -82.8}, {"member": "RhCl(PF3)2 + NH3 → RhH(NH2)Cl(PF3)2", "note": "Its own record has doubts.", "ωB97M-V": 22.2, "PW6B95-D3(BJ)": 28.3, "PBE0-D3(BJ)": 16.8, "r²SCAN-D4": -8.2}, {"member": "RhCl(PF3)2 + Si2H6 → Rh(SiH3)2Cl(PF3)2", "note": "Its own record has doubts.", "ωB97M-V": -134.8, "PW6B95-D3(BJ)": -127.7, "PBE0-D3(BJ)": -131.2, "r²SCAN-D4": -133.4}, {"member": "RhCl(PF3)2 + SiH2Cl2 → Rh(SiH2Cl)Cl2(PF3)2", "note": "Its own record has doubts.", "ωB97M-V": -43.4, "PW6B95-D3(BJ)": -48.8, "PBE0-D3(BJ)": -51.7, "r²SCAN-D4": -59.3}, {"member": "RhCl(PF3)2 + SiH2Cl2 → RhH(SiHCl2)Cl(PF3)2", "note": "Its own record has doubts.", "ωB97M-V": -99.9, "PW6B95-D3(BJ)": -93.1, "PBE0-D3(BJ)": -102.5, "r²SCAN-D4": -104.7}, {"member": "RhCl(PF3)2 + SiH4 → RhH(SiH3)Cl(PF3)2", "note": "Its own record has doubts.", "ωB97M-V": -85.4, "PW6B95-D3(BJ)": -77.5, "PBE0-D3(BJ)": -88.1, "r²SCAN-D4": -88.0}], "agreement": {"margin": 4.0, "all methods": {"on_each_member's_sign": {"agree": 10, "disagree": 3}, "on_each_pair's_order": {"agree": 66, "disagree": 3, "too_close_to_tell": 9}}, "PW6B95-D3(BJ) against ωB97M-V": {"on_each_member's_sign": {"agree": 13, "disagree": 0}, "on_each_pair's_order": {"agree": 67, "disagree": 0, "too_close_to_tell": 11}, "mean_difference": 4.59, "mean_absolute_difference_as_percent_of_the_mean_size": 11.2, "mean_absolute_difference_in_changes_between_members_as_percent_of_their_mean_size": 11.4}, "PBE0-D3(BJ) against ωB97M-V": {"on_each_member's_sign": {"agree": 13, "disagree": 0}, "on_each_pair's_order": {"agree": 70, "disagree": 0, "too_close_to_tell": 8}, "mean_difference": -3.27, "mean_absolute_difference_as_percent_of_the_mean_size": 7.1, "mean_absolute_difference_in_changes_between_members_as_percent_of_their_mean_size": 7.9}, "r²SCAN-D4 against ωB97M-V": {"on_each_member's_sign": {"agree": 10, "disagree": 3}, "on_each_pair's_order": {"agree": 67, "disagree": 2, "too_close_to_tell": 9}, "mean_difference": -18.5, "mean_absolute_difference_as_percent_of_the_mean_size": 31.4, "mean_absolute_difference_in_changes_between_members_as_percent_of_their_mean_size": 25.5}}}, {"quantity": "the enthalpy of the fastest path's highest saddle over the free reactants at 298 K, in kJ/mol", "methods_and_checks": ["Single points in def2-TZVPD in PySCF, on ωB97X-D3(BJ) structures (or in a few cases ωB97X-V's) that the learned potential OrbMol-v2 proposed, with harmonic thermal terms. Each is one reaction of free molecules in the gas, which was listed by rule, and the pair may react faster in another way. Against measurements on small molecules, ωB97M-V missed three of our five marks. Its reaction enthalpies are off by 7 kJ/mol on average (8%) in 27 cases with no transition metal, which passed, and by 20 (24%) in 14 with one, which missed. Its 16 rates of abstraction are off threefold on average, which passed. Its 12 other rates are off twentyfold, and their changes between like cases by 106%, which missed. The worst are its only two of transition metals: Ti(NMe2)4 with NH3 is ten million times too slow, for no known reason, and Fe(CO)4 with H2, which changes spin, 20,000 times too fast. Its 20 activation energies are off by 7 kJ/mol (42%), which missed. In that order CCSD(T), which lacks that Ti case, is off by 6%, 16%, elevenfold, eightfold and 21%. Four more cases have no calculated rate. Nearly all the rates are of silanes and germanes, and none is of Mo, W, Ru, Rh or Ir, nor of an exchange between centres, a silylation, an addition to an oxo or a transfer of O."], "members": [{"member": "RhCl(PF3)2 + CH3CH2I → Rh(C2H5)ClI(PF3)2", "note": "Its own record has doubts.", "ωB97M-V": 5.2, "PW6B95-D3(BJ)": -9.3, "PBE0-D3(BJ)": -7.5, "r²SCAN-D4": -20.4}, {"member": "RhCl(PF3)2 + CH3OH → RhH(CH3O)Cl(PF3)2", "note": "Its own record has doubts.", "ωB97M-V": 72.4, "PW6B95-D3(BJ)": 73.0, "PBE0-D3(BJ)": 66.8, "r²SCAN-D4": 35.1}, {"member": "RhCl(PF3)2 + CH4 → RhH(CH3)Cl(PF3)2", "note": "Its own record has doubts.", "ωB97M-V": 53.3, "PW6B95-D3(BJ)": 64.0, "PBE0-D3(BJ)": 53.8, "r²SCAN-D4": 53.2}, {"member": "RhCl(PF3)2 + H2 → RhH2Cl(PF3)2", "note": "Its own record has doubts.", "ωB97M-V": -43.2, "PW6B95-D3(BJ)": -28.2, "PBE0-D3(BJ)": -41.3, "r²SCAN-D4": -39.8}, {"member": "RhCl(PF3)2 + H2O → RhH(OH)Cl(PF3)2", "note": "Its own record has doubts.", "ωB97M-V": 71.1, "PW6B95-D3(BJ)": 73.3, "PBE0-D3(BJ)": 65.0, "r²SCAN-D4": 34.8}, {"member": "RhCl(PF3)2 + HCl → RhHCl2(PF3)2", "note": "Its own record has doubts.", "ωB97M-V": -9.9, "PW6B95-D3(BJ)": -12.6, "PBE0-D3(BJ)": -21.8, "r²SCAN-D4": -39.1}, {"member": "RhCl(PF3)2 + N2H4 → Rh(NH2)2Cl(PF3)2", "note": "Its own record has doubts.", "ωB97M-V": 61.3, "PW6B95-D3(BJ)": 52.7, "PBE0-D3(BJ)": 50.8, "r²SCAN-D4": 7.0}, {"member": "RhCl(PF3)2 + NH3 → RhH(NH2)Cl(PF3)2", "note": "Its own record has doubts.", "ωB97M-V": 52.5, "PW6B95-D3(BJ)": 55.7, "PBE0-D3(BJ)": 44.9, "r²SCAN-D4": 22.1}, {"member": "RhCl(PF3)2 + Si2H6 → Rh(SiH3)2Cl(PF3)2", "note": "Its own record has doubts.", "ωB97M-V": -86.2, "PW6B95-D3(BJ)": -89.1, "PBE0-D3(BJ)": -93.4, "r²SCAN-D4": -93.1}, {"member": "RhCl(PF3)2 + SiH2Cl2 → Rh(SiH2Cl)Cl2(PF3)2", "note": "Its own record has doubts.", "ωB97M-V": -37.3, "PW6B95-D3(BJ)": -42.4, "PBE0-D3(BJ)": -42.3, "r²SCAN-D4": -43.6}], "agreement": {"margin": 4.0, "all methods": {"on_each_member's_sign": {"agree": 9, "disagree": 1}, "on_each_pair's_order": {"agree": 36, "disagree": 5, "too_close_to_tell": 4}}, "PW6B95-D3(BJ) against ωB97M-V": {"on_each_member's_sign": {"agree": 9, "disagree": 1}, "on_each_pair's_order": {"agree": 39, "disagree": 2, "too_close_to_tell": 4}, "mean_difference": -0.21, "mean_absolute_difference_as_percent_of_the_mean_size": 13.3, "mean_absolute_difference_in_changes_between_members_as_percent_of_their_mean_size": 15.6}, "PBE0-D3(BJ) against ωB97M-V": {"on_each_member's_sign": {"agree": 9, "disagree": 1}, "on_each_pair's_order": {"agree": 41, "disagree": 0, "too_close_to_tell": 4}, "mean_difference": -6.42, "mean_absolute_difference_as_percent_of_the_mean_size": 14.0, "mean_absolute_difference_in_changes_between_members_as_percent_of_their_mean_size": 8.5}, "r²SCAN-D4 against ωB97M-V": {"on_each_member's_sign": {"agree": 9, "disagree": 1}, "on_each_pair's_order": {"agree": 37, "disagree": 4, "too_close_to_tell": 4}, "mean_difference": -22.3, "mean_absolute_difference_as_percent_of_the_mean_size": 46.7, "mean_absolute_difference_in_changes_between_members_as_percent_of_their_mean_size": 33.9}}}]}